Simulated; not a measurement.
{"formula": "BaCa4Si3", "space_group": "P4/mmm", "property": "Bader charges", "method": {"name": "r²SCAN, with Bader's analysis of the density", "program": "our DFT code", "known_error": "In our tests on over 100 crystals, our DFT code's and VASP's mean charges of an element differed by 0.01 e in the median, and by about 0.3 e at most, in perchlorates, where our DFT code's match a calculation with all the electrons."}, "notes": ["Sites are numbered by element in the order of the structure's list, and are given only where an element's atoms differ by 0.05 e or more.", "A Bader charge is not an oxidation state: in a salt it's usually smaller, and in an alloy it also counts how the atoms share the space.", "Our own script averages the atoms' charges, and gives any maximum of the density on a bond between two like atoms of a non-metal or metalloid to those atoms.", "Electrons between the atoms, as in an electride, count as an atom's unless the density has a maximum there."], "values": {"mean_charges_e": {"Ba": 1.16, "Ca": 1.3, "Si": -2.12}, "charges_of_unlike_sites_e": {"Si1": -2.73, "Si2": -1.82}, "mean_basin_volumes_Å3": {"Ba": 32.1, "Ca": 16.7, "Si": 47.5}}, "structure": {"cell": {"a": 5.022, "c": 9.575}, "sites": [["Ba", "1a", 0, 0, 0], ["Ca", "4i", 0, 0.5, 0.3144], ["Si", "1b", 0, 0, 0.5], ["Si", "2h", 0.5, 0.5, 0.1268]], "relaxed_in": "r²SCAN", "starting_structure": "a guess, made by putting other elements into another crystal's structure, and relaxing or resizing it with learned potentials"}, "ground_state": {"method": "r²SCAN", "program": "our DFT code", "energy_above_hull_meV_per_atom": 87, "magnetic_order": "none"}, "run_times": {"this_property": ["Our DFT code, r²SCAN single point with Bader charges (8 atoms, 384 k-points): 11 s on 4 vCPUs (Intel Xeon)."]}}